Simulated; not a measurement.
{"reaction": "ScCp2Cl + GeH4 → ScHCp2 + GeH3Cl", "what": "Exchange of ligands in the gas: Cl on Sc changes places with H on the Ge of GeH4.", "abbreviations": {"Cp": "cyclopentadienyl, C5H5"}, "about": "One reaction of two uncharged molecules in the gas. The first is a precursor for atomic layer or chemical vapour deposition, a fragment of one or the product of its earlier exchanges, and the other a co-reactant, etchant, by-product or radical that it may meet. Such reactions run where doses overlap, and are only analogues of those on a surface. The reaction was listed by rule, so the same pair may react faster in another way, and its molecules may never have been made. Each is taken as a monomer, though some, such as BH3 and many of Al's, dimerise. Formulas show which atoms are joined, and no multiple bonds.", "method": {"program": "PySCF 2.15.1, in Gaussian basis sets with density fitting. Elements beyond Kr have scalar-relativistic core potentials, and lighter ones no relativity.", "search": "The learned potential OrbMol-v2 searched each molecule's shapes, conformers and spins. It sought the path from random guesses with the bonds half made, and by drawing the free molecules together, and followed each saddle down on both sides. Isomers of one complex are taken to interconvert freely.", "structures": "The lowest few forms of each molecule and the lowest path's saddles were relaxed in ωB97X-D3(BJ), in def2-TZVP with def2-SVP on C and H. So were that path's intermediates, and the reactants' complex and the deepest one where the potential binds them by over 34 kJ/mol, in one whole spin. That functional also gave the harmonic vibrations (by finite differences), the dipoles, the Mayer bond orders and the Hirshfeld charges, whose free atoms are spherical, spin-restricted Hartree–Fock ones.", "energies": "Single points on those structures in def2-TZVPD, with no counterpoise correction. ωB97M-V is the main method, and each molecule has the spin that is lowest in it. Open shells are unrestricted, and so is a singlet saddle, pair's complex or molecule with a partly filled d shell, where ωB97X-D3(BJ) finds that lower. Those states were tested for stability only in that functional, from which the others start. The d⁰ molecules of Cr, Ru and Os were tested too, unless a doubt says otherwise, but are taken as open shells only where all four functionals prefer that by 8 kJ/mol or more, since exact exchange favours it. Other singlet molecules are restricted and untested. r²SCAN has no exact exchange, and usually puts barriers too low. Spin–orbit coupling is left out, but for the levels of free O, OH and halogen atoms, which are from separate first-order PBE0 runs in our DFT code.", "thermal_terms": "Ideal gases at 1 bar, of rigid rotors with unscaled harmonic vibrations, each in one conformer. The entropy of modes under about 100 cm⁻¹ is damped by Grimme's formula. All the methods share these terms.", "rates": "Transition-state theory from the free reactants over each saddle, with Eckart's tunnelling. That is in series with their meeting, as hard spheres 5 Å across, and with the products' parting, by detailed balance with such a meeting (or for a single product, with its falling apart at kT/h). They're forward rates, in the limit of high pressure, with any complex in a steady state. An error of 10 kJ/mol changes one eightfold at 300 °C. The shared entropies' error can be tenfold too, and isn't in the spread."}, "known_errors": ["Against measurements on small molecules, ωB97M-V missed three of our five marks. Its reaction enthalpies are off by 7 kJ/mol on average (8%) in 27 cases with no transition metal, which passed, and by 20 (24%) in 14 with one, which missed. Its 16 rates of abstraction are off threefold on average, which passed. Its 12 other rates are off twentyfold, and their changes between like cases by 106%, which missed. The worst are its only two of transition metals: Ti(NMe2)4 with NH3 is ten million times too slow, for no known reason, and Fe(CO)4 with H2, which changes spin, 20,000 times too fast. Its 20 activation energies are off by 7 kJ/mol (42%), which missed. In that order CCSD(T), which lacks that Ti case, is off by 6%, 16%, elevenfold, eightfold and 21%. Four more cases have no calculated rate. Nearly all the rates are of silanes and germanes, and none is of Mo, W, Ru, Rh or Ir, nor of an exchange between centres, a silylation, an addition to an oxo or a transfer of O.", "In 47 random cases with a rate, most of them small, a separate search from other random starts gave one over ten times higher in 1 (2%), by 300,000 times, and over ten times lower in 2.", "DFT refines only the potential's lowest saddle for a stage, unless that fails. "], "molecules": {"ScCp2Cl": {"spin": "singlet", "reacting_bonds": ["Sc–Cl 2.37 Å, order 1.00"], "charges_e": ["Sc +0.44"], "dipole_D": 3.62, "symmetry_number": 1}, "GeH4": {"spin": "singlet", "reacting_bonds": ["Ge–H 1.53 Å, order 0.96"], "charges_e": ["Ge +0.24"], "dipole_D": 0.0, "symmetry_number": 12}, "ScHCp2": {"spin": "singlet", "reacting_bonds": ["Sc–H 1.82 Å, order 0.96"], "charges_e": ["Sc +0.40"], "dipole_D": 1.98, "symmetry_number": 2}, "GeH3Cl": {"spin": "singlet", "reacting_bonds": ["Ge–Cl 2.15 Å, order 1.01"], "charges_e": ["Ge +0.33"], "dipole_D": 2.04, "symmetry_number": 3}}, "reaction_enthalpy_at_298_K_kJ_mol": {"ωB97M-V": 147.6, "PW6B95-D3(BJ)": 152.6, "PBE0-D3(BJ)": 150.7, "r²SCAN-D4": 156.5, "range": "8.9 kJ/mol, 6% of their mean size", "signs": "agree"}, "of_which_zero_point_kJ_mol": -3.6, "ωB97M-V_reaction_free_energy_at_1_bar_kJ_mol": {"100 °C": 142.8, "200 °C": 141.2, "300 °C": 139.6, "400 °C": 137.9}, "paths": [{"whole_spin": "singlet", "tries": 76, "path": "The lowest found. A lower one may exist.", "stages": [{"no_barrier": "On the potential the free products can fall together into the reactants' complex with no barrier. ωB97X-D3(BJ) single points at 22 places on that approach, from +5 to -192 kJ/mol over those molecules in their lowest spins, show none over 4 kJ/mol, though one between two of them wouldn't show, and that functional and basis tend to bind more than ωB97M-V does."}], "lowest_complexes_found": [{"what": "the products' complex", "enthalpy_over_the_free_reactants_at_298_K_kJ_mol": {"ωB97M-V": 91.6, "PW6B95-D3(BJ)": 83.8, "PBE0-D3(BJ)": 79.1, "r²SCAN-D4": 85.3, "range": "12.5 kJ/mol, 15% of their mean size", "signs": "agree"}, "entropy_at_298_K_J_mol_K": -156.5, "parting": ["Sc–Cl 4.63 Å, order 0.06", "Ge–H 1.82 Å, order 0.39"], "forming": ["Sc–H 1.90 Å, order 0.53", "Ge–Cl 2.27 Å, order 0.82"], "other_bonds_between_the_two": ["Sc–Ge 2.89 Å, order 0.42", "Sc–H 2.00 Å, order 0.32"], "charge_on_the_first_reactants_atoms_e": -0.01}]}], "rates": {"no_saddle": "The methods enter only by the reaction's free energy, so their agreement says nothing of the rate's error.", "°C": [100, 200, 300, 400], "log10_rate_constant_cm3_per_molecule_and_s": {"ωB97M-V": [-29.6, -25.1, -22.2, -20.1], "PW6B95-D3(BJ)": [-30.3, -25.7, -22.7, -20.5], "PBE0-D3(BJ)": [-30.0, -25.5, -22.5, -20.4], "r²SCAN-D4": [-30.8, -26.1, -23.0, -20.8], "range": [1.2, 1.0, 0.8, 0.7]}, "ωB97M-V_log10_chance_per_collision": [-20.0, -15.6, -12.8, -10.7], "ωB97M-V_limited_at_300_°C_by": "the products' parting, so this is only a ceiling, and the need to line up can make the real rate far lower"}, "run_times": ["search over shapes, conformers and spins, with the learned potential OrbMol-v2, 4 runs (5 to 22 atoms): 10 to 125 s each on 4 vCPUs (AMD EPYC, Intel Xeon).", "ωB97X-D3(BJ) relaxations and vibrations, and single points in four functionals, in PySCF, 2 runs (22 atoms): 1,483 to 3,565 s each on 8 vCPUs (AMD EPYC, Intel Xeon).", "ωB97X-D3(BJ) relaxations and vibrations, and single points in four functionals, in PySCF, 2 runs (5 atoms): 24 to 82 s each on 4 vCPUs (AMD EPYC).", "search for a reaction's path, with the learned potential OrbMol-v2 (27 atoms): 1,401 s on 16 vCPUs (AMD EPYC).", "ωB97X-D3(BJ) single points along a path, in PySCF (27 atoms): 755 s on 16 vCPUs (AMD EPYC).", "ωB97X-D3(BJ) relaxation of a complex, its vibrations, and single points in four functionals, in PySCF (27 atoms): 3,298 s on 16 vCPUs (AMD EPYC)."]}